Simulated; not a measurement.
{"material": "P-31m Ta₂N(10-10) on Ima2 Ca₂Ga₂O₅(010)", "family": "metals on semiconductors and insulators", "design": {"substrate": "Ca2Ga2O5", "film": "Ta2N", "fit": 1}, "method": "One abrupt interface between two stoichiometric slabs in vacuum, at 0 K, with the film strained to the substrate. Indices are on the axes of each space group's standard setting. Each crystal was relaxed beforehand in r²SCAN+rVV10 in VASP. The learned potential PET-MAD ranked its faces and endings, and with D3 chose the arrangement, and but for magnetic metals and some other magnets set the film's thinning and inner displacements and each slab's far face, which DFT holds as they are. r²SCAN+rVV10 in our DFT code (PAW, 480 eV, dipole correction) relaxed up to 6 Å on each side of the interface, and the same atoms of each slab alone, for up to three pairs of endings. The values are those of the pair with the highest work of separation less the cost of its two cuts, which is the potential's less what the bare slabs gain in DFT. Band edges are those of the unstrained bulk crystals in HSE06, plus any spin–orbit shift from r²SCAN in VASP, lined up by the atoms' potentials in each slab's middle, and followed to the interface along any field there.", "check_against_measurements": {"summary": "The barriers were compared with published measurements on 249 pairs, whatever face was measured and with a pair's two barriers related by its measured gap, and were 0.45 eV off for electrons and 0.53 for holes (root mean square), with the largest misses on wide gaps. Their differences between two substrates under one metal beat predicting none, though for electrons only narrowly without the gaps of over 5 eV, but those between two metals on one substrate didn't: they were 0.44 eV off against 0.38, though 70% of those measured at 0.2 eV or more had the right sign. The works were compared with those of 62 pairs, mostly from liquid drops on ceramics or glass and then raised by 28% (the median by which the solid metals' calculated surface energies exceed their liquids' measured surface tensions), and were 0.76 J/m² too high on average, most of all on nitrides, SiC and diamond, and their differences were worse than predicting none (1.04 against 0.54 J/m²). The dipole is unchecked. Where two metals' barriers were calculated to differ by 0.65 eV or more, the measured difference was typically a third of that, so a ranking of metals is the calculation's, and may not hold in real contacts. The 25 electron barriers that were calculated at 0.6 eV or less, with 1.5 eV or more for holes, were 0.5 eV too low on average. About a fifth of the library was added after this comparison: most of its magnets, ordered alloys and semimetals, every crystal of over 24 atoms, and those with Pr, Nd or a noble gas. Eleven electron barriers with those metals, seven of them Cr's, were then 0.77 eV off, or 0.43 without Cr on BN, which was 2.2 eV too low. Three more were stopped unfinished.", "properties": {"electron barrier": {"bar": "missed, with an error in a change of substrate of 0.63 eV, against a bar of 0.40 and 1.31 for predicting no change", "least_change_taken_as_resolved": "0.65 eV"}, "hole barrier": {"bar": "missed, with an error in a change of substrate of 0.80 eV, against a bar of 0.40 and 1.71 for predicting no change", "least_change_taken_as_resolved": "0.8 eV"}}, "failed": {"a barrier's change between two metals on one substrate": "an error of 0.44 eV, against a bar of 0.40 and 0.38 for predicting no change", "work of separation": "an error in a change of 1.04 J/m², against a bar of 0.45 and 0.54 for predicting no change"}}, "warnings": ["Nothing tests whether the two crystals would react, or whether this interface could be grown. Other faces, endings or oxygen contents can give very different values."], "caution": "Some of these results are doubtful; see the notes after them.", "substrate": {"formula": "Ca2Ga2O5", "space_group": "Ima2", "lattice_lengths_A": [14.574, 5.57, 5.346], "face": "(010)", "cells_in_the_ending": 1, "outer_planes_before_relaxing": "O₂, GaO₃ at 1.0 Å, Ca₄Ga₂ at 1.4 Å, GaO₃ at 1.9 Å", "hse06_gap_eV": 4.0, "r2scan_rvv10_gap_without_spin_orbit_coupling_eV": 2.94, "spin_orbit_coupling_included": true, "bare_ionisation_energy_eV": 7.28, "bare_electron_affinity_eV": 3.27}, "film": {"formula": "Ta2N", "space_group": "P-31m", "lattice_lengths_A": [5.279, 5.279, 4.923], "face": "(10-10)", "cells_in_the_ending": 1, "outer_planes_before_relaxing": "Ta₂N, Ta₂N at 1.5 Å", "note": "The lattice lengths are the unstrained crystal's, and the bare levels the strained film's.", "bare_work_function_eV": 4.24}, "fit": "3 cells of Ta₂N(10-10) on 1 of Ca₂Ga₂O₅(010), with [1-210] along [001], in 77.9 Å² and 207 atoms; the film is strained by +1.3% and −1.3% in the plane and +0.3% along its normal", "values": {"electron_barrier_eV": 0.35, "hole_barrier_eV": 3.65, "work_of_separation_J_per_m2": 2.88, "shortest_distance_across_A": 1.95, "interface_dipole_eV": 0.61}, "standard_errors": {"work_of_separation_J_per_m2": 0.03, "electron_barrier_eV": 0.2, "hole_barrier_eV": 0.2, "interface_dipole_eV": 0.21, "shortest_distance_across_A": 0.04}, "definitions": {"electron_barrier_eV": "The substrate's conduction edge less the Fermi level.", "hole_barrier_eV": "The Fermi level less the substrate's valence edge.", "work_of_separation_J_per_m2": "The energy to part the interface into two relaxed slabs, with the film still strained.", "shortest_distance_across_A": "The shortest distance between an atom of the substrate and one of the film.", "interface_dipole_eV": "How far joining raises the film's levels against the substrate's, from where a common vacuum level puts them.", "standard_errors": "Rough allowances for tied endings, a field in a slab, charge in r²SCAN's bands or a semimetal's gap on the k-mesh. They aren't statistical, and leave out the method's own error."}, "search": ["the learned potential PET-MAD, with D3's dispersion, relaxed 32 placings of 3 pairs of endings, and has a work of separation of 2.88 J/m² for this one", "Ca₂Ga₂O₅ ends, before relaxing and in one cell of its face, in O₂, GaO₃ at 1.0 Å, Ca₄Ga₂ at 1.4 Å, GaO₃ at 1.9 Å", "Ta₂N ends, before relaxing and in one cell of its face, in Ta₂N, Ta₂N at 1.5 Å"], "other_endings": ["in the same DFT with Ca₂Ga₂O₅ ending in another arrangement of the same planes, which ranks 0.10 J/m² behind: electron barrier 0.41 eV, hole barrier 3.60 eV, dipole +0.46 eV and work of separation 2.82 J/m² (its joined cell's furthest atom, of O, moved 2.13 Å; less sure, for charge in r²SCAN's own bands and a rearranged joined cell)", "in the same DFT with Ca₂Ga₂O₅ ending in O₂, GaO₃ at 0.9 Å, Ca₄Ga₂ at 1.4 Å, GaO₃ at 1.8 Å, which ranks 0.10 J/m² behind: electron barrier 0.67 eV, hole barrier 3.33 eV, dipole +0.31 eV and work of separation 2.77 J/m² (its joined cell's furthest atom, of O, moved 1.14 Å)", "another pair of endings ties with the first, in this ranking or in the potential's alone, so its values could have come first"], "bonding": "shortest distance across 1.95 Å (Ta–O, the film's atom first); contacts within 1.17 times their covalent radii and 0.7 Å of both atoms' shortest: Ta–O 7.7 per nm² at 1.95–2.25 Å, Ta–Ga 3.9 per nm² at 2.62–2.90 Å, N–Ca 2.6 per nm² at 2.68–2.80 Å", "structure": {"cell_A": [[5.346, 0.0, 0.0], [0.0, 14.574, 0.0], [0.0, 0.0, 46.08]], "symbols": "O O O O O Ga Ca Ca Ga Ga Ca Ca Ga O O O O O O O O O O Ga Ca Ca Ga Ga Ca Ca Ga O O O O O O O O O O Ga Ca Ca Ga Ga Ca Ca Ga O O O O O O O O O O Ga Ca Ca Ga Ga Ca Ca Ga O O O O O O O O O O Ga Ca Ca Ga Ga Ca Ca Ga O O O O O O O O O O Ga Ca Ca Ga Ga Ca Ca Ga O O O O O O O O O O Ga Ca Ca Ga Ga Ca Ca Ga O O O O O Ta Ta N Ta Ta N Ta Ta N Ta Ta N Ta Ta N Ta Ta N Ta Ta N Ta Ta N Ta Ta N Ta Ta N Ta Ta N Ta Ta N Ta Ta N Ta Ta N Ta Ta N Ta Ta N Ta Ta N Ta Ta N Ta Ta N Ta Ta N Ta Ta N Ta Ta N Ta Ta N Ta Ta N Ta Ta N Ta Ta N Ta Ta N", "substrate_atoms": 126, "positions_from_the_learned_potential_A": [[4.32, 14.5, 6.57], [0.97, 7.35, 6.63], [0.66, 10.9, 6.95], [2.6, 2.13, 7.18], [2.97, 5.31, 7.27], [2.34, 10.75, 7.46], [0.23, 1.57, 7.42], [5.22, 5.73, 7.6], [3.0, 0.34, 7.71], [2.43, 7.14, 7.71], [5.27, 12.84, 7.75], [5.25, 8.95, 7.75], [2.47, 3.73, 8.03], [3.18, 12.1, 8.2], [2.94, 9.09, 7.85], [0.59, 3.69, 8.34], [1.45, 6.93, 9.28], [1.44, 0.03, 8.69], [4.08, 0.37, 9.26], [4.08, 7.09, 9.06], [3.3, 3.6, 9.72], [0.28, 9.37, 10.03], [0.26, 12.56, 10.1], [5.17, 3.61, 10.06], [2.69, 8.8, 10.28], [2.7, 12.98, 10.22], [0.06, 7.27, 10.48], [0.08, 14.54, 10.49], [2.76, 5.68, 10.66], [2.68, 1.59, 10.67], [5.18, 10.94, 10.85], [0.13, 5.17, 10.92], [0.34, 2.03, 10.83], [3.31, 10.91, 11.17], [4.08, 14.36, 11.84], [4.08, 7.5, 11.84], [1.4, 7.5, 11.9], [1.4, 14.36, 11.9], [0.63, 10.93, 12.57], [2.92, 2.05, 12.87], [2.92, 5.24, 12.87], [2.5, 10.93, 12.87], [0.02, 1.56, 13.11], [0.02, 5.73, 13.11], [2.75, 0.0, 13.26], [2.75, 7.29, 13.26], [0.02, 13.01, 13.41], [0.02, 8.85, 13.41], [2.5, 3.64, 13.65], [2.92, 12.52, 13.65], [2.92, 9.34, 13.65], [0.63, 3.64, 13.95], [1.4, 7.07, 14.63], [1.4, 0.21, 14.63], [4.08, 0.21, 14.68], [4.08, 7.07, 14.68], [3.3, 3.64, 15.36], [0.25, 9.34, 15.65], [0.25, 12.52, 15.65], [5.18, 3.64, 15.66], [2.69, 8.85, 15.9], [2.69, 13.01, 15.9], [0.08, 7.29, 16.05], [0.08, 0.0, 16.05], [2.69, 5.73, 16.19], [2.69, 1.56, 16.19], [5.18, 10.93, 16.44], [0.25, 5.24, 16.44], [0.25, 2.05, 16.44], [3.3, 10.93, 16.73], [4.08, 14.36, 17.41], [4.08, 7.5, 17.41], [1.4, 7.5, 17.47], [1.4, 14.36, 17.47], [0.63, 10.93, 18.14], [2.92, 2.05, 18.44], [2.92, 5.24, 18.44], [2.5, 10.93, 18.44], [0.02, 1.56, 18.68], [0.02, 5.73, 18.68], [2.75, 0.0, 18.83], [2.75, 7.29, 18.83], [0.02, 13.01, 18.98], [0.02, 8.85, 18.98], [2.5, 3.64, 19.22], [2.92, 12.52, 19.23], [2.92, 9.34, 19.23], [0.63, 3.64, 19.52], [1.42, 7.14, 20.27], [1.37, 0.21, 20.11], [4.01, 0.14, 20.43], [4.1, 7.09, 20.25], [3.3, 3.63, 20.92], [0.3, 9.36, 21.33], [0.14, 12.46, 21.25], [5.16, 3.67, 21.19], [2.69, 8.89, 21.46], [2.64, 12.94, 21.47], [0.07, 7.33, 21.66], [0.15, 0.05, 21.54], [2.69, 5.69, 21.62], [2.77, 1.53, 21.88], [5.22, 10.92, 22.15], [0.32, 5.25, 21.99], [0.13, 2.06, 21.95], [3.36, 10.9, 22.6], [4.08, 0.16, 23.71], [4.05, 7.68, 22.96], [1.38, 7.44, 23.27], [1.39, 14.34, 22.84], [0.74, 11.04, 23.85], [2.44, 2.44, 23.92], [3.23, 5.14, 23.75], [2.57, 10.92, 24.28], [0.4, 1.69, 24.14], [0.17, 5.58, 24.22], [3.2, 1.03, 25.11], [2.86, 6.93, 24.32], [0.15, 13.19, 24.57], [0.16, 8.84, 24.72], [3.12, 3.77, 25.02], [3.5, 12.07, 25.37], [2.41, 9.42, 25.37], [1.77, 6.13, 25.79], [1.52, 0.17, 25.43], [4.29, 7.1, 25.52], [1.91, 9.66, 39.36], [3.8, 7.63, 39.37], [0.18, 8.65, 39.51], [1.1, 7.41, 37.99], [4.61, 9.89, 37.98], [2.86, 11.08, 38.05], [3.73, 7.42, 36.44], [1.98, 9.88, 36.44], [0.18, 8.65, 36.46], [4.64, 9.87, 34.92], [1.07, 7.43, 34.92], [2.86, 8.65, 34.92], [3.75, 7.41, 33.39], [1.96, 9.88, 33.4], [0.18, 11.07, 33.39], [1.08, 7.42, 31.87], [4.65, 9.88, 31.86], [2.86, 8.66, 31.88], [1.98, 9.9, 30.38], [3.75, 7.41, 30.38], [0.19, 8.66, 30.34], [1.09, 7.43, 28.87], [4.68, 9.94, 28.79], [2.86, 11.07, 28.73], [3.9, 7.54, 27.39], [2.04, 9.64, 27.35], [0.26, 8.68, 27.33], [1.91, 4.81, 39.36], [3.8, 2.77, 39.37], [0.18, 3.79, 39.51], [1.1, 2.55, 37.99], [4.61, 5.03, 37.98], [2.86, 6.22, 38.05], [3.73, 2.56, 36.44], [1.98, 5.02, 36.44], [0.18, 3.79, 36.46], [4.64, 5.01, 34.92], [1.07, 2.57, 34.92], [2.86, 3.79, 34.92], [3.75, 2.56, 33.39], [1.96, 5.02, 33.4], [0.18, 6.22, 33.39], [1.07, 2.56, 31.85], [4.64, 5.01, 31.85], [2.86, 3.78, 31.86], [1.97, 5.02, 30.35], [3.74, 2.54, 30.34], [0.19, 3.78, 30.31], [1.07, 2.51, 28.8], [4.62, 5.05, 28.83], [2.84, 6.23, 28.72], [3.8, 2.73, 27.3], [1.85, 4.91, 27.31], [0.18, 3.81, 27.34], [1.91, 14.52, 39.36], [3.8, 12.49, 39.37], [0.18, 13.51, 39.51], [1.1, 12.27, 37.99], [4.61, 0.17, 37.98], [2.86, 1.36, 38.05], [3.73, 12.27, 36.44], [1.98, 0.16, 36.44], [0.18, 13.51, 36.46], [4.64, 0.15, 34.92], [1.07, 12.28, 34.92], [2.86, 13.51, 34.92], [3.75, 12.27, 33.39], [1.96, 0.16, 33.4], [0.18, 1.36, 33.39], [1.06, 12.28, 31.85], [4.63, 0.16, 31.86], [2.85, 13.5, 31.87], [1.96, 0.17, 30.37], [3.73, 12.26, 30.36], [0.18, 13.49, 30.31], [1.05, 12.2, 28.77], [4.63, 0.17, 28.81], [2.87, 1.35, 28.73], [3.73, 12.42, 27.29], [1.88, 0.01, 27.34], [0.11, 13.44, 27.33]], "relaxed_positions_A": [[4.32, 14.5, 6.57], [0.97, 7.35, 6.63], [0.66, 10.9, 6.95], [2.6, 2.13, 7.18], [2.97, 5.31, 7.27], [2.34, 10.75, 7.46], [0.23, 1.57, 7.42], [5.22, 5.73, 7.6], [3.0, 0.34, 7.71], [2.43, 7.14, 7.71], [5.27, 12.84, 7.75], [5.25, 8.95, 7.75], [2.47, 3.73, 8.03], [3.18, 12.1, 8.2], [2.94, 9.09, 7.85], [0.59, 3.69, 8.34], [1.45, 6.93, 9.28], [1.44, 0.03, 8.69], [4.08, 0.37, 9.26], [4.08, 7.09, 9.06], [3.3, 3.6, 9.72], [0.28, 9.37, 10.03], [0.26, 12.56, 10.1], [5.17, 3.61, 10.06], [2.69, 8.8, 10.28], [2.7, 12.98, 10.22], [0.06, 7.27, 10.48], [0.08, 14.54, 10.49], [2.76, 5.68, 10.66], [2.68, 1.59, 10.67], [5.18, 10.94, 10.85], [0.13, 5.17, 10.92], [0.34, 2.03, 10.83], [3.31, 10.91, 11.17], [4.08, 14.36, 11.84], [4.08, 7.5, 11.84], [1.4, 7.5, 11.9], [1.4, 14.36, 11.9], [0.63, 10.93, 12.57], [2.92, 2.05, 12.87], [2.92, 5.24, 12.87], [2.5, 10.93, 12.87], [0.02, 1.56, 13.11], [0.02, 5.73, 13.11], [2.75, 0.0, 13.26], [2.75, 7.29, 13.26], [0.02, 13.01, 13.41], [0.02, 8.85, 13.41], [2.5, 3.64, 13.65], [2.92, 12.52, 13.65], [2.92, 9.34, 13.65], [0.63, 3.64, 13.95], [1.4, 7.07, 14.63], [1.4, 0.21, 14.63], [4.08, 0.21, 14.68], [4.08, 7.07, 14.68], [3.3, 3.64, 15.36], [0.25, 9.34, 15.65], [0.25, 12.52, 15.65], [5.18, 3.64, 15.66], [2.69, 8.85, 15.9], [2.69, 13.01, 15.9], [0.08, 7.29, 16.05], [0.08, 0.0, 16.05], [2.69, 5.73, 16.19], [2.69, 1.56, 16.19], [5.18, 10.93, 16.44], [0.25, 5.24, 16.44], [0.25, 2.05, 16.44], [3.3, 10.93, 16.73], [4.08, 14.36, 17.41], [4.08, 7.5, 17.41], [1.4, 7.5, 17.47], [1.4, 14.36, 17.47], [0.63, 10.93, 18.14], [2.92, 2.05, 18.44], [2.92, 5.24, 18.44], [2.5, 10.93, 18.44], [0.02, 1.56, 18.68], [0.02, 5.73, 18.68], [2.75, 0.0, 18.83], [2.75, 7.29, 18.83], [0.02, 13.01, 18.98], [0.02, 8.85, 18.98], [2.5, 3.64, 19.22], [2.92, 12.52, 19.23], [2.92, 9.34, 19.23], [0.63, 3.64, 19.52], [1.42, 7.11, 20.24], [1.35, 0.2, 20.08], [4.02, 0.17, 20.35], [4.11, 7.07, 20.22], [3.32, 3.64, 20.89], [0.34, 9.36, 21.27], [0.04, 12.5, 21.22], [5.17, 3.68, 21.21], [2.67, 8.89, 21.45], [2.73, 12.97, 21.49], [0.08, 7.28, 21.67], [0.11, 0.06, 21.58], [2.69, 5.69, 21.63], [2.72, 1.52, 21.79], [5.23, 10.92, 22.08], [0.3, 5.25, 22.02], [0.19, 2.06, 21.93], [3.39, 10.87, 22.54], [4.15, 0.11, 23.44], [4.04, 7.74, 22.87], [1.4, 7.4, 23.23], [1.44, 14.31, 22.77], [0.8, 11.04, 23.74], [2.5, 2.36, 23.8], [3.18, 5.15, 23.73], [2.6, 10.89, 24.22], [0.44, 1.72, 24.15], [0.31, 5.46, 24.36], [3.21, 0.91, 24.93], [2.95, 6.95, 24.27], [0.17, 13.16, 24.44], [0.19, 8.86, 24.58], [3.07, 3.73, 24.96], [3.56, 12.06, 25.25], [2.4, 9.38, 25.26], [2.15, 6.42, 26.03], [1.53, 0.09, 25.33], [4.49, 7.09, 25.36], [1.93, 9.54, 39.23], [3.82, 7.51, 39.24], [0.2, 8.53, 39.39], [1.12, 7.29, 37.86], [4.63, 9.77, 37.86], [2.88, 10.95, 37.92], [3.75, 7.29, 36.32], [2.0, 9.76, 36.32], [0.2, 8.52, 36.34], [4.66, 9.75, 34.8], [1.08, 7.3, 34.8], [2.87, 8.53, 34.79], [3.77, 7.29, 33.27], [1.98, 9.76, 33.27], [0.2, 10.95, 33.27], [1.1, 7.29, 31.75], [4.67, 9.75, 31.74], [2.88, 8.52, 31.76], [2.0, 9.77, 30.24], [3.76, 7.3, 30.22], [0.22, 8.53, 30.23], [1.07, 7.31, 28.72], [4.69, 9.79, 28.66], [2.88, 10.95, 28.63], [3.82, 7.35, 27.2], [2.04, 9.54, 27.26], [0.25, 8.54, 27.24], [1.93, 4.68, 39.23], [3.82, 2.65, 39.24], [0.2, 3.67, 39.39], [1.12, 2.43, 37.86], [4.63, 4.91, 37.86], [2.88, 6.1, 37.92], [3.75, 2.44, 36.32], [2.0, 4.9, 36.32], [0.2, 3.67, 36.34], [4.66, 4.89, 34.8], [1.08, 2.44, 34.8], [2.87, 3.67, 34.79], [3.77, 2.43, 33.27], [1.98, 4.9, 33.27], [0.2, 6.09, 33.27], [1.09, 2.44, 31.74], [4.66, 4.89, 31.75], [2.87, 3.66, 31.74], [2.0, 4.9, 30.21], [3.76, 2.43, 30.2], [0.21, 3.65, 30.22], [1.1, 2.4, 28.66], [4.69, 4.93, 28.69], [2.86, 6.14, 28.66], [3.82, 2.6, 27.2], [1.97, 4.73, 27.26], [0.24, 3.71, 27.23], [1.93, 14.4, 39.23], [3.82, 12.37, 39.24], [0.2, 13.39, 39.39], [1.12, 12.15, 37.86], [4.63, 0.05, 37.86], [2.88, 1.24, 37.92], [3.75, 12.15, 36.32], [2.0, 0.04, 36.32], [0.2, 13.38, 36.34], [4.66, 0.03, 34.8], [1.08, 12.16, 34.8], [2.87, 13.38, 34.79], [3.77, 12.15, 33.27], [1.98, 0.04, 33.27], [0.2, 1.24, 33.27], [1.08, 12.16, 31.74], [4.65, 0.04, 31.74], [2.87, 13.38, 31.75], [1.98, 0.04, 30.23], [3.75, 12.14, 30.22], [0.2, 13.37, 30.21], [1.07, 12.1, 28.66], [4.67, 0.04, 28.68], [2.9, 1.22, 28.61], [3.76, 12.28, 27.2], [1.91, -0.09, 27.24], [0.14, 13.33, 27.23]], "largest_force_eV_per_A": 0.054}, "notes_on_the_results": {"known_limit": "An outer plane is only partly filled on Ca₂Ga₂O₅(010) (which keeps O₂ of a plane of O₄). Such a face's bare levels may be far from a real surface's, and so may the line-up where the crystals hardly bond. The crystals have begun to react or mix, which the values include, where atoms have lost at least half of their shortest bonds to their own crystal and are bonded to the other: 1 O of Ca₂Ga₂O₅ (from Ga to Ta). Against measurements of liquid metals on crystals with a gap, this method's works of separation did worse than predicting no change. They are those of ideal, clean faces, and can be many times the measured ones, above all on diamond, SiC and nitrides. Our DFT code often warns that a k-mesh, which is shifted off Γ, lacks the crystal's symmetry. For 107 bulk crystals with that warning, the HSE06 gaps were within 0.1 eV of VASP's. Its effect on the slabs is untested.", "warnings": ["The Fermi level has reached r²SCAN's own conduction band, whose carriers hold it back, so the barriers are less sure. The edges are read just behind the relaxed atoms.", "The joined cell has rearranged, moving an atom of O in Ca₂Ga₂O₅ by 3.3 Å, and another search could end elsewhere."]}, "run_times": ["structure search with the learned potential PET-MAD and D3 (207 atoms): 582 s on 16 vCPUs (Intel Xeon).", "r²SCAN+rVV10 potentials and edges of a bulk crystal in our DFT code (18 atoms): 12 s on 16 vCPUs (AMD EPYC).", "HSE06 band edges of a bulk crystal in our DFT code (18 atoms): 12 s on 60 vCPUs (AMD EPYC).", "r²SCAN+rVV10 relaxation of a slab in our DFT code, 7 runs (81 to 207 atoms): 158 to 3,203 s each on 16 vCPUs (AMD EPYC, Intel Xeon).", "r²SCAN+rVV10 single point of a slab in our DFT code, 7 runs (81 to 207 atoms): 59 to 506 s each on 16 vCPUs (AMD EPYC, Intel Xeon)."]}